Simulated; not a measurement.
{"formula": "CaTi2O5", "space_group": "Pbam", "property": "lattice thermal conductivity", "of": {"temperature_K": 300}, "method": {"name": "the phonons' Boltzmann equation with three-phonon, four-phonon and isotope scattering, and wave-like tunnelling between branches, on forces from r²SCAN", "program": "The DFT code, phono3py 4.13 and FourPhonon 1.3, with our own scripts for the force constants", "known_error": "In our test of r²SCAN near 300 K on 44 crystals that are bonded in three dimensions, it lay typically 13% above single crystals' measured values and 50% above polycrystals', and one in ten was off by a factor of 2."}, "notes": ["The crystal is taken as perfectly ordered, and any mixing of its elements on one kind of site, as in a solid solution, would usually lower the conductivity, and greatly if their masses differ widely.", "The conductivity is a mean over directions, for the perfect lattice as it is at 0 K, whether or not that survives to this temperature.", "The force constants were fitted to the forces in 46 randomly displaced supercells, with Born charges found by perturbation theory with r²SCAN.", "The strongest bonds set the cubic forces' share, which says little of a loosely held atom.", "The carriers' medians are weighted by the heat that each mode carries, and that of the free path needn't be the product of the other two. These medians follow whichever modes still carry the heat, so more scattering can raise them.", "Branches are counted from the lowest at each wavevector.", "The phonons' mesh has 175 wavevectors, and a listed mode's share of the heat is that of all its equivalent wavevectors together. The modes nearest Γ also stand for the longer waves that the mesh misses, so their shares, and those of the lowest frequencies, depend on the mesh.", "Tunnelling between branches is in the conductivity, and is left out of the shares of the heat and of the medians.", "The grains' walls are taken to scatter every phonon. The values by axis within one grain have the bulk crystal's tunnelling.", "An element's sites are numbered in the order in which the structure lists them.", "Wavevectors q are in the reciprocal axes of the conventional cell.", "The remaining notes are on the crystal's structure and ground state.", "In a wide-gap oxide of Ti, V, Nb, Ta, Mo or W, the gap in r²SCAN is typically 0 to 15% below the measured edge of absorption, by our tests."], "values": {"conductivity_W_per_m_K": 3.4, "conductivity_by_axis_W_per_m_K": {"a": 2.4, "b": 4.2, "c": 3.6}, "isotopically_pure_conductivity_W_per_m_K": 3.4, "conductivity_in_100_nm_grains_W_per_m_K": 2.9, "conductivity_by_axis_within_one_100_nm_grain_W_per_m_K": {"a": 1.9, "b": 3.6, "c": 3.0}, "frequency_below_which_heat_is_carried_in_100_nm_grains_cm-1": {"50%": 91, "90%": 340}, "percent_of_heat_by_the_lowest_three_branches_in_100_nm_grains": 52, "lattice_thermal_diffusivity_mm2_per_s": 1.3, "isochoric_heat_capacity_MJ_per_m3_K": 2.64, "heat_carriers": {"median_free_path_nm": 16, "median_speed_km_per_s": 3.7, "median_lifetime_ps": 3.4, "percent_of_heat_capacity_that_carries_half_the_heat": 0.58}, "frequency_below_which_heat_is_carried_cm-1": {"50%": 75, "90%": 306}, "percent_of_heat_by_frequency_cm-1": {"0 to 50": 21, "50 to 100": 41, "100 to 150": 13, "150 to 200": 6, "200 to 250": 5, "250 to 300": 3, "300 to 350": 3, "350 to 400": 2, "400 to 450": 2, "over 450": 4}, "percent_of_heat_by_branch": {"1": 17, "2": 22, "3": 21, "4": 6, "5": 2, "6": 1, "7 to 96": 30}, "modes_that_carry_the_most_heat": [{"branch": 3, "at": "q = (0, 0, 1/7)", "equivalent_wavevectors": 2, "frequency_cm-1": 69, "speed_km_per_s": 8.2, "lifetime_ps": 9.1, "percent_of_heat": 5.3}, {"branch": 3, "at": "q = (0, 1/5, 0)", "equivalent_wavevectors": 2, "frequency_cm-1": 67, "speed_km_per_s": 8.2, "lifetime_ps": 8.1, "percent_of_heat": 4.5}, {"branch": 3, "at": "q = (1/5, 0, 0)", "equivalent_wavevectors": 2, "frequency_cm-1": 58, "speed_km_per_s": 6.3, "lifetime_ps": 11, "percent_of_heat": 4.2}, {"branch": 2, "at": "q = (0, 1/5, 1/7)", "equivalent_wavevectors": 4, "frequency_cm-1": 56, "speed_km_per_s": 4.7, "lifetime_ps": 11, "percent_of_heat": 3.7}, {"branch": 1, "at": "q = (1/5, 0, 1/7)", "equivalent_wavevectors": 4, "frequency_cm-1": 47, "speed_km_per_s": 3.7, "lifetime_ps": 17, "percent_of_heat": 3.7}, {"branch": 2, "at": "q = (0, 1/5, 0)", "equivalent_wavevectors": 2, "frequency_cm-1": 35, "speed_km_per_s": 4.4, "lifetime_ps": 20, "percent_of_heat": 3.3}, {"branch": 4, "at": "q = (0, 1/5, 1/7)", "equivalent_wavevectors": 4, "frequency_cm-1": 91, "speed_km_per_s": 7.4, "lifetime_ps": 3.5, "percent_of_heat": 2.8}, {"branch": 2, "at": "q = (0, 0, 1/7)", "equivalent_wavevectors": 2, "frequency_cm-1": 35, "speed_km_per_s": 4.2, "lifetime_ps": 17, "percent_of_heat": 2.8}], "heat_capacity_weighted_anharmonic_linewidth_percent_of_frequency": 3.4, "cubic_forces_at_classical_thermal_displacements_percent_of_harmonic": 15, "four_phonon_percent_of_heat_carrying_phonons_scattering": 9, "tunnelling_percent_of_conductivity": 25}, "structure": {"cell": {"a": 7.559, "b": 8.531, "c": 5.854}, "sites": [["Ca", "4g", 0.1362, 0.3353, 0], ["Ti", "4e", 0, 0, 0.2407], ["Ti", "4h", 0.1152, 0.6424, 0.5], ["O", "4f", 0, 0.5, 0.2871], ["O", "4g", 0.1566, 0.0564, 0], ["O", "4h", 0.1585, 0.0742, 0.5], ["O", "8i", 0.1046, 0.7946, 0.2606]], "relaxed_in": "r²SCAN", "starting_structure": "a guess, made by putting other elements into another crystal's structure, and relaxing or resizing it with learned potentials"}, "ground_state": {"method": "r²SCAN", "program": "dft", "energy_above_hull_meV_per_atom": 0, "magnetic_order": "none"}, "notes_on_the_results": {"notes": ["The conductivity would be 8% higher without four-phonon scattering, and unchanged in the relaxation-time approximation.", "Our own correction for the longest sound waves, which phono3py's mesh samples poorly, gives 14% of the conductivity.", "Tunnelling isn't calculated again for the mean values without four-phonon scattering, with one isotope of each element and in grains, but is held at 0.86 W/(m K).", "By the fitted force constants, the lowest optical mode at Γ is 96 cm⁻¹, moving the atoms mostly along a, with 42% of its kinetic energy on O (14% on O1 and 13% on O4), 31% on Ti (24% on Ti1) and 28% on Ca; and the lowest mode of the waves that double the cell, at q = (0, 1/2, 0), is 66 cm⁻¹, moving the atoms mostly along a, with 37% of its kinetic energy on Ti (24% on Ti1 and 13% on Ti2), 37% on O (12% on O4 and 10% on O1) and 27% on Ca.", "A separate calculation of its harmonic spectrum, by frozen waves, found no imaginary mode at its own wavevectors."]}, "run_times": {"this_property": ["Drawing of randomly displaced supercells: 3 s on 4 vCPUs (AMD EPYC).", "r²SCAN single point, 50 runs: from 13 s (128 atoms, 2 k-points) to 2.1 min (160 atoms, 6 k-points) on 16 vCPUs, summing to 25 min.", "r²SCAN DFPT permittivity and Born charges with their ground state (32 atoms, 24 k-points, further k-points of its own for the field's response): 24 s on 16 vCPUs (AMD EPYC).", "phono3py and FourPhonon, phonon Boltzmann transport with three-phonon scattering and randomly sampled four-phonon processes, after a fit of force constants to given forces (32 atoms, 175 three-phonon q-points): 8.3 min on 16 vCPUs (AMD EPYC).", "Together these used 9.1 vCPU-hours."]}}